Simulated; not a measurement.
{"material": "amorphous Si₆₆Mg₃₄ oxide", "family": "silicate, aluminate and oxynitride glasses", "design": {"Al": 0, "Mg": 34, "Sr": 0, "La": 0, "Y": 0, "Sc": 0, "Ta": 0, "Ti": 0, "nitrogen": 0}, "nominal_atomic_percent": {"Si": 24.81, "Mg": 12.78, "O": 62.41}, "method": "One small cell of this glass, which a learned potential quenched from the melt. r²SCAN in the DFT code relaxed the atoms without spin, in a cell whose volume the potential had set, and HSE06 was run on the result. A gap lies between a cell's highest filled and lowest empty levels at Γ, so tail and defect states count. The formation energy is from the elements' crystals and O₂ and N₂ molecules, with no correction. The quench is many orders of magnitude faster than any real melt's, and the glass has no hydrogen or pores, so a deposited film may be denser or lighter. This composition may crystallise or unmix when it is really melted.", "check_against_measurements": "None of these values has been checked against measurements.", "atoms_in_the_cell": {"Mg": 10, "O": 50, "Si": 20}, "shows_crystalline_order": false, "formation_energy_ev_per_atom": -2.903, "r2scan_gap_ev": 4.669, "hse06_gap_ev": 5.777, "relaxation": {"converged": true, "steps": 13, "energy_change_ev": -0.117, "largest_force_left_ev_per_angstrom": 0.007}, "structure_from_the_learned_potential": {"cubic_cell_side_angstrom": 10.307, "positions_angstrom": {"Mg": [[8.538, 9.645, 4.684], [7.818, 1.437, 6.719], [10.097, 4.634, 4.592], [5.636, 6.443, 1.316], [9.148, 0.085, 9.064], [8.797, 6.382, 2.958], [9.985, 1.767, 4.446], [5.041, 6.036, 8.977], [8.158, 8.211, 0.386], [1.349, 9.535, 10.167]], "O": [[1.979, 10.277, 5.998], [3.876, 8.733, 5.821], [1.706, 8.281, 4.264], [7.427, 9.768, 6.399], [5.817, 2.104, 7.064], [2.722, 2.161, 2.244], [8.372, 1.799, 8.586], [5.16, 7.982, 3.624], [3.978, 5.9, 0.401], [0.725, 6.862, 7.345], [6.543, 8.276, 1.464], [6.793, 2.536, 2.914], [5.131, 1.475, 4.622], [8.238, 2.439, 5.057], [8.145, 1.35, 0.82], [4.919, 0.862, 2.009], [2.152, 4.6, 7.664], [1.953, 7.048, 1.763], [6.039, 3.865, 5.071], [8.436, 7.4, 6.807], [6.773, 10.154, 3.475], [3.119, 10.284, 3.64], [0.684, 10.201, 8.4], [4.967, 6.333, 5.617], [3.124, 6.149, 3.872], [0.353, 6.195, 3.632], [5.618, 5.553, 2.996], [1.363, 2.172, 7.171], [3.64, 2.497, 8.531], [9.808, 0.615, 6.065], [3.458, 6.895, 7.749], [6.092, 2.359, 9.729], [7.896, 8.924, 8.895], [0.31, 2.037, 1.267], [9.537, 4.963, 6.341], [1.702, 6.303, 9.643], [1.754, 4.404, 1.296], [8.823, 6.419, 1.005], [2.687, 10.104, 0.976], [9.06, 5.84, 8.796], [7.948, 7.99, 3.7], [9.8, 9.779, 0.603], [9.483, 0.446, 3.114], [8.318, 4.658, 3.675], [5.828, 7.873, 7.54], [8.212, 3.894, 0.052], [3.578, 3.119, 5.997], [5.356, 4.421, 8.122], [0.7, 3.199, 3.584], [6.688, 6.094, 10.011]], "Si": [[8.2, 5.501, 10.11], [2.668, 3.101, 7.357], [1.983, 6.147, 8.057], [4.522, 7.508, 6.61], [5.242, 2.891, 8.453], [7.712, 2.412, 9.946], [0.876, 0.622, 6.954], [2.703, 9.389, 4.888], [3.307, 0.638, 2.157], [4.742, 6.404, 4.0], [5.108, 2.696, 5.669], [5.906, 1.22, 3.21], [9.531, 0.824, 1.55], [1.758, 6.91, 3.39], [6.573, 8.568, 3.045], [7.351, 3.484, 4.151], [9.48, 6.218, 7.276], [1.371, 3.009, 2.104], [7.383, 8.501, 7.405], [2.39, 5.829, 0.742]]}}, "structure_relaxed_by_dft": {"cubic_cell_side_angstrom": 10.307, "positions_angstrom": {"Mg": [[8.546, 9.666, 4.601], [7.835, 1.437, 6.723], [10.108, 4.671, 4.589], [5.592, 6.311, 1.361], [9.207, 0.001, 9.033], [8.813, 6.408, 2.929], [9.993, 1.792, 4.448], [5.004, 5.968, 8.995], [7.758, 7.972, 0.217], [1.454, 9.819, 10.091]], "O": [[1.995, 0.148, 5.827], [3.762, 8.715, 5.883], [1.662, 8.377, 4.204], [7.46, 9.746, 6.341], [5.81, 2.063, 7.071], [2.707, 2.139, 2.328], [8.385, 1.711, 8.607], [5.175, 7.99, 3.773], [3.967, 5.851, 0.41], [0.724, 6.847, 7.378], [6.385, 8.184, 1.519], [6.848, 2.573, 2.952], [5.175, 1.482, 4.616], [8.278, 2.477, 5.093], [8.133, 1.347, 0.861], [4.973, 0.987, 1.964], [2.217, 4.607, 7.649], [1.988, 7.056, 1.776], [6.083, 3.861, 5.135], [8.428, 7.345, 6.78], [6.771, 10.16, 3.428], [3.298, 10.208, 3.574], [0.755, 10.199, 8.299], [4.914, 6.308, 5.695], [3.083, 6.221, 3.945], [0.342, 6.252, 3.648], [5.532, 5.535, 3.069], [1.336, 2.222, 7.142], [3.611, 2.431, 8.518], [9.81, 0.621, 6.051], [3.46, 6.905, 7.837], [6.064, 2.228, 9.716], [7.895, 8.894, 8.838], [0.309, 2.124, 1.295], [9.589, 4.924, 6.354], [1.665, 6.201, 9.674], [1.783, 4.421, 1.39], [8.755, 6.362, 0.991], [2.829, 10.148, 0.925], [9.034, 5.8, 8.784], [7.944, 8.003, 3.662], [9.959, 9.941, 0.538], [9.502, 0.478, 3.1], [8.319, 4.705, 3.698], [5.821, 7.9, 7.521], [8.089, 3.85, 10.305], [3.6, 3.106, 5.993], [5.361, 4.348, 8.199], [0.711, 3.231, 3.636], [6.688, 6.173, 9.981]], "Si": [[8.171, 5.443, 10.088], [2.681, 3.094, 7.342], [1.977, 6.13, 8.096], [4.482, 7.518, 6.654], [5.218, 2.814, 8.468], [7.677, 2.322, 9.94], [0.898, 0.664, 6.883], [2.725, 9.427, 4.835], [3.386, 0.673, 2.133], [4.708, 6.417, 4.078], [5.129, 2.687, 5.681], [5.947, 1.26, 3.198], [9.564, 0.878, 1.536], [1.745, 6.966, 3.395], [6.531, 8.556, 3.076], [7.385, 3.517, 4.195], [9.486, 6.18, 7.272], [1.381, 3.031, 2.167], [7.394, 8.484, 7.339], [2.39, 5.82, 0.779]]}}, "run_times": ["a learned potential's quench at 7 K/ps in LAMMPS, 4 melts to a run, 4 runs (399 atoms): 4,050 to 5,088 s each on 4 vCPUs (AMD EPYC).", "a learned potential's quench of 6 small cells in LAMMPS (80 atoms): 322 s on 4 vCPUs (AMD EPYC).", "r²SCAN relaxation, 6 runs (80 to 82 atoms): 25 to 55 s each on 16 vCPUs (AMD EPYC, Intel Xeon).", "r²SCAN single point, 6 runs (80 to 82 atoms): 6 to 15 s each on 16 vCPUs (AMD EPYC, Intel Xeon).", "HSE06 single point, 6 runs (80 to 82 atoms): 13 to 23 s each on 16 vCPUs (AMD EPYC, Intel Xeon)."]}